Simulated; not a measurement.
{"property": "segregation of a dopant, solute or vacancy to a planar fault", "host": "Au", "host_structure": "fcc", "fault": "top of the slip by 1/6[1 1 -2] on (1 1 1)", "guest": "Ni on a site of Au", "series": ["Guests on sites of Au at the top of the slip by 1/6[1 1 -2] on (1 1 1) in fcc Au"], "definition": "A segregation energy is that of the cell with the guest at a site, less that with it at the reference, 10.8 Å from the fault's middle. A negative one means that the fault binds the guest. The crystal has slipped by 0.55 of the vector, where its energy is highest, so a negative one lowers the barrier to slip.", "method": "r²SCAN, with plane waves and PAW, in a fixed periodic cell of 108 sites, in which the faults lie 22 Å apart and the guest 10.1 Å from its images. The learned potential PET-MAD, which knows no charge, relaxed 15 starts, with the guest or its neighbours pushed off each site. r²SCAN relaxed every atom, from each ideal site, keeping each start's symmetry, with each atomic plane's centre held sideways. The plane waves faded out smoothly about a cutoff of 480 eV, with Gaussian smearing of 0.2 eV, and energies are taken to zero width. It was relaxed on 4×4×1 k-points, and its energy is on 6×6×2. The DFT code's search for lower electronic states ran on each final structure, on the coarser mesh, and included magnetic ones. PBEsol and RPBE repeated the main sites as single points on r²SCAN's structures, at 360 and 360 eV. The structures were scaled by 0.990 for PBEsol and 1.018 for RPBE, which brings the pure host to that functional's own volume. There is no spin–orbit coupling, and no vibration or temperature. Neighbours are listed out to 3.56 Å, or to 1.22 times the nearest one's distance if that is more.", "known_errors": "These segregation energies haven't been checked against measurements. Wider or longer cells, or denser k-meshes, moved the energies of ten substitutional solutes in nonmagnetic elemental metals by 0.005 eV (5%) on average, and at most by 0.02. Larger cells weren't tried in compounds. A search with three times the starts and no symmetry changed one of 13 cases drawn at random, none of them an interstitial, by over 0.01 eV. That was Ni in TiN, by 0.06, which can leave its site in several directions. A metal's expansion is an estimate, corrected by the finer mesh's stress and a guessed stiffness, and can differ by 0.05 Å from its relaxed structure's.", "segregation_energy_on_the_site_nearest_the_fault's_middle_eV": {"r2SCAN": 0.085, "PBEsol": 0.094, "RPBE": 0.073}, "agreement": "The methods agree on the sign. They span 0.021, or 25% of their mean size.", "lowest_site_near_the_fault": {"height_ang": -6.0, "segregation_energy_eV": {"r2SCAN": 0.005, "PBEsol": 0.006, "RPBE": 0.004}}, "sites": [{"height_ang": -1.23, "segregation_energy_eV": {"r2SCAN": 0.085, "PBEsol": 0.094, "RPBE": 0.073}, "r2SCAN": {"without_the_guest": {"neighbours_ang": "2 Au at 2.857, 6 Au at 2.916, 3 Au at 2.924, 1 Au at 3.462", "bader_charge_e": 0.0}, "neighbours_ang": "2 Au at 2.767, 1 Au at 2.810, 4 Au at 2.816, 2 Au at 2.836, 2 Au at 2.887, 1 Au at 3.529", "move_off_the_site_ang": 0.06, "bader_charge_e": 0.39, "moment_muB": 0.39, "segregation_on_the_coarser_mesh_eV": 0.067}}, {"height_ang": -3.62, "segregation_energy_eV": {"r2SCAN": 0.026, "PBEsol": 0.028, "RPBE": 0.021}, "r2SCAN": {"without_the_guest": {"neighbours_ang": "9 Au at 2.916, 3 Au at 2.924", "bader_charge_e": 0.0}, "neighbours_ang": "3 Au at 2.840, 9 Au at 2.855", "move_off_the_site_ang": 0.01, "bader_charge_e": 0.4, "moment_muB": 0.39, "segregation_on_the_coarser_mesh_eV": 0.022}}, {"height_ang": -6.0, "segregation_energy_eV": {"r2SCAN": 0.005, "PBEsol": 0.006, "RPBE": 0.004}, "r2SCAN": {"without_the_guest": {"neighbours_ang": "12 Au at 2.916", "bader_charge_e": 0.0}, "neighbours_ang": "6 Au at 2.845, 6 Au at 2.855", "move_off_the_site_ang": 0.0, "bader_charge_e": 0.39, "moment_muB": 0.36, "segregation_on_the_coarser_mesh_eV": 0.007}}, {"height_ang": -8.38, "segregation_energy_eV": {"r2SCAN": 0.001}, "r2SCAN": {"without_the_guest": {"neighbours_ang": "12 Au at 2.916", "bader_charge_e": 0.0}, "neighbours_ang": "6 Au at 2.845, 6 Au at 2.855", "move_off_the_site_ang": 0.0, "bader_charge_e": 0.39, "moment_muB": 0.35, "segregation_on_the_coarser_mesh_eV": 0.001}}, {"height_ang": -10.76, "role": "the reference", "stands_at_eV": 0.0, "r2SCAN": {"without_the_guest": {"neighbours_ang": "12 Au at 2.917", "bader_charge_e": 0.0}, "neighbours_ang": "6 Au at 2.845, 6 Au at 2.855", "move_off_the_site_ang": 0.0, "bader_charge_e": 0.39, "moment_muB": 0.35}}], "change_in_the_fault's_energy_for_each_percent_of_those_sites_mJ_per_m2": {"about": "It's an estimate for dilute guests spread at random, with no segregation. One part sums the energies on the 6 atomic planes of Au nearest the fault, and is uncertain by about 0.7, from the reference alone. The other is from the fault's own stress, as each per cent changes the lattice by −0.12%, taken as alike along all axes.", "r2SCAN": 2.1, "its_parts": {"from_the_sites": 5.0, "from_the_lattice": -3.0}}, "relaxation_volume_at_the_reference_from_the_cell's_pressure_r2SCAN_ang3": -6.3, "clean_fault_r2SCAN": {"energy_mJ_per_m2": 76.1, "expansion_along_the_normal_ang": 0.09, "volume_for_each_site_ang3": 17.62}, "perfect_crystal_r2SCAN": {"space_group": "Fm-3m (225)", "unstrained_cell_to_which_the_indices_refer": {"a_ang": 4.124, "b_ang": 4.124, "c_ang": 4.124, "alpha": 90.0, "beta": 90.0, "gamma": 90.0}, "bulk_modulus_at_fixed_shape_and_sites_GPa": 154}, "structures_r2SCAN": {"about": "The atoms are those nearest the guest, in Å from it, with z along the fault's normal.", "cell_ang": [[8.749, -5.051, 0.0], [0.0, 10.103, 0.0], [0.802, 0.463, 21.524]], "at_a_height_of_-1.23_ang": ["Ni 0.000 0.000 0.000", "Au 0.764 -1.185 2.380", "Au -0.644 1.254 2.380", "Au -1.435 -0.829 -2.269", "Au 1.395 2.443 0.076", "Au 2.813 -0.013 0.076", "Au 1.420 -0.829 -2.286", "Au -0.008 1.644 -2.286", "Au -1.408 -2.461 0.075", "Au -2.835 0.011 0.075", "Au 1.428 -2.509 0.024", "Au -1.459 2.492 0.024", "Au -2.137 -1.234 2.523", "Au 2.264 1.307 2.527", "Au 2.924 1.688 -2.317", "Au -0.014 -3.394 -2.337", "Au -2.946 1.684 -2.337", "Au -0.667 -3.756 2.501", "Au -3.586 1.300 2.501", "Au 3.710 -1.227 2.504", "Au 0.792 3.826 2.504", "Au -0.653 -0.377 4.858", "Au 1.450 0.837 -4.691", "Au -0.011 -1.687 -4.693", "Au -1.466 0.834 -4.693", "Au -4.368 -0.841 -2.306", "Au -2.913 -3.362 -2.306", "Au 2.239 -3.732 2.485", "Au -2.113 3.805 2.485", "Au 2.895 -3.377 -2.329"], "at_the_reference": ["Ni 0.000 0.000 0.000", "Au 1.425 0.822 2.321", "Au -1.425 -0.822 -2.321", "Au 0.000 -1.645 2.321", "Au 1.425 -0.822 -2.321", "Au -1.425 0.822 2.321", "Au 0.000 1.645 -2.321", "Au 1.427 -2.472 0.000", "Au -1.427 2.472 0.000", "Au 1.428 2.473 0.000", "Au 2.855 0.000 0.000", "Au -1.428 -2.473 0.000", "Au -2.855 0.000 0.000", "Au 0.000 -3.382 -2.379", "Au 2.929 -1.691 2.379", "Au -2.929 1.691 -2.379", "Au 0.000 3.382 2.379", "Au 2.929 1.691 -2.380", "Au -2.929 -1.691 2.380", "Au 1.455 0.840 -4.739", "Au -1.455 -0.840 4.739", "Au 1.456 -0.841 4.739", "Au 0.000 -1.681 -4.739", "Au 0.000 1.681 4.739", "Au -1.456 0.841 -4.739", "Au 1.459 -4.195 2.366", "Au 2.904 -3.361 -2.366", "Au -2.904 3.361 2.366", "Au -1.459 4.195 -2.366", "Au 2.904 3.361 2.366"]}, "run_times": ["r²SCAN relaxation of the perfect crystal, in the DFT code (1 atoms): 12 s on 8 vCPUs (AMD EPYC).", "r²SCAN single points of the perfect crystal, in the DFT code (9 atoms): 137 s on 8 vCPUs (AMD EPYC).", "r²SCAN relaxations and single points along a slip, in the DFT code, 2 runs (9 atoms): 99 to 1,285 s each on 16 vCPUs (AMD EPYC).", "a search of a guest's sites and forms on the learned potential PET-MAD (108 atoms): 53 s on 16 vCPUs (AMD EPYC).", "r²SCAN runs of the wide cell without a guest, in the DFT code, 2 runs (108 atoms): 138 to 742 s each on 16 vCPUs (AMD EPYC, Intel Xeon 6975P-C).", "r²SCAN relaxation and single point of a guest at one site, in the DFT code, 5 runs (108 atoms): 2,983 to 5,276 s each on 16 vCPUs (AMD EPYC, Intel Xeon, Intel Xeon 6975P-C).", "PBEsol search for the perfect crystal's volume, in the DFT code (1 atoms): 5 s on 8 vCPUs (AMD EPYC).", "PBEsol single points on r²SCAN's structures, in the DFT code (108 atoms): 818 s on 16 vCPUs (AMD EPYC).", "PBEsol single points on r²SCAN's structures, in the DFT code, 3 runs (108 atoms): 27 s each on one H100.", "RPBE search for the perfect crystal's volume, in the DFT code (1 atoms): 5 s on 8 vCPUs (AMD EPYC).", "RPBE single points on r²SCAN's structures, in the DFT code, 4 runs (108 atoms): 721 to 1,126 s each on 16 vCPUs (AMD EPYC, Intel Xeon, Intel Xeon 6975P-C)."]}